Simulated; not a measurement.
{"formula": "ZnAs2", "space_group": "P4_32_12", "property": "Bader charges", "method": {"name": "r²SCAN, with Bader's analysis of the density", "program": "our DFT code", "known_error": "In our tests on over 100 crystals, our DFT code's and VASP's mean charges of an element differed by 0.01 e in the median, and by about 0.3 e at most, in perchlorates, where our DFT code's match a calculation with all the electrons."}, "notes": ["A Bader charge is not an oxidation state: in a salt it's usually smaller, and in an alloy it also counts how the atoms share the space.", "Our own script averages the atoms' charges, and gives any maximum of the density on a bond between two like atoms of a non-metal or metalloid to those atoms.", "The remaining notes are on the crystal's structure and ground state.", "The gap in r²SCAN is typically 20 to 30% too narrow, by our tests."], "structure": {"cell": {"a": 5.378, "c": 19.338}, "sites": [["Zn", "8b", 0.14, 0.3498, 0.1983], ["As", "8b", 0.004, 0.9796, 0.8736], ["As", "8b", 0.1728, 0.6886, 0.4455]], "relaxed_in": "r²SCAN", "starting_structure": "a guess, made by putting other elements into another crystal's structure, and relaxing or resizing it with learned potentials"}, "values": {"mean_charges_e": {"Zn": 0.56, "As": -0.28}, "mean_basin_volumes_Å3": {"Zn": 16.9, "As": 26.5}}, "ground_state": {"method": "r²SCAN", "program": "our DFT code", "energy_above_hull_meV_per_atom": 0, "magnetic_order": "none"}, "run_times": {"this_property": ["Our DFT code, r²SCAN single point with Bader charges (24 atoms, 64 k-points): 80 s on 4 vCPUs (AMD EPYC)."]}}